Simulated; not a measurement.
{"formula": "Tl2Sb2OF10", "space_group": "P2/c", "property": "orbital make-up of the electronic states", "method": {"name": "r²SCAN, with Löwdin's projections of the states", "program": "our DFT code", "known_error": "In our tests on 61 crystals, our DFT code and VASP agreed within 0.05 eV on a centre and 1 point on a share nine times in ten, but another choice of orbitals often changes a share by 10 to 60% of itself, and typically moves a centre by 0.1 eV, or by 0.3 for an early metal's d and 0.7 for a metal's p."}, "notes": ["Our DFT code projects the states on free atoms' orbitals, made orthogonal by Löwdin's method, and our own script averages over energy, so counts and shares are approximate.", "A shell's centre is the mean energy of the middle 80% of its filled states, over all its element's atoms, and its marks are the means around their 10% and 90% points. Its count includes its share of the bonds, so a formally empty shell has one too.", "What a shell has below the lowest energy that is counted, as in the 2s bands of N, O and F, is left out, so its count can be short.", "Energies are from the valence-band top, and states are counted down to −12 eV, or −17 for Tl 6s and Sb 5s. A shell may have gaps between its marks, so its centre is a mean and needn't be a level. Weight in a distant band can pull a mark far out, and the centre too.", "The shares of the highest filled and the lowest empty state are means over any states that are degenerate with them. Those within 0.3 eV can differ, since a flatter band nearby can outweigh that state.", "The rest of the states lies in shells that aren't named, such as most elements' outer s, or in no orbital, as between the atoms.", "These states are calculated without spin–orbit coupling, which would split Sb 5p and Tl 6p.", "The remaining notes are on the crystal's structure and ground state.", "The gap of a halide in r²SCAN is typically 25 to 35% too narrow, by our tests."], "values": {"filled_shells": {"Tl 6s": {"electrons_per_atom": 1.9, "centre_eV": -0.95, "lower_mark_eV": -3.8, "upper_mark_eV": -0.1}, "Tl 6p": {"electrons_per_atom": 0.3, "centre_eV": -2.97, "lower_mark_eV": -4.8, "upper_mark_eV": -1.3}, "Sb 5s": {"electrons_per_atom": 0.6, "centre_eV": -7.92, "lower_mark_eV": -8.5, "upper_mark_eV": -7.0}, "Sb 5p": {"electrons_per_atom": 0.9, "centre_eV": -4.69, "lower_mark_eV": -5.2, "upper_mark_eV": -3.0}, "O 2p": {"electrons_per_atom": 5.0, "centre_eV": -1.68, "lower_mark_eV": -5.8, "upper_mark_eV": -0.3}, "F 2p": {"electrons_per_atom": 5.6, "centre_eV": -2.72, "lower_mark_eV": -5.0, "upper_mark_eV": -1.6}}, "shares_within_0.3_eV_of_the_valence_band_top_percent": {"Tl 6s": 61, "F 2p": 22, "O 2p": 15, "Tl 6p": 1, "the rest": 1}, "shares_within_0.3_eV_of_the_conduction_band_bottom_percent": {"Sb 5s": 37, "F 2p": 26, "Tl 6p": 22, "O 2p": 3, "Tl 6s": 1, "Sb 5p": 1, "the rest": 10}, "shares_of_the_highest_filled_state_percent": {"Tl 6s": 68, "F 2p": 21, "O 2p": 9, "the rest": 1}, "shares_of_the_lowest_empty_state_percent": {"Sb 5s": 32, "Tl 6p": 29, "F 2p": 24, "O 2p": 2, "the rest": 12}}, "structure": {"cell": {"a": 7.236, "b": 5.117, "c": 13.301, "beta": 100.45}, "sites": [["Tl", "4g", 0.2611, 0.0845, 0.0954], ["Sb", "4g", 0.2133, 0.4791, 0.8373], ["O", "2e", 0, 0.3642, 0.25], ["F", "4g", 0.0784, 0.1743, 0.864], ["F", "4g", 0.1506, 0.363, 0.4568], ["F", "4g", 0.2957, 0.3287, 0.7217], ["F", "4g", 0.3618, 0.221, 0.3204], ["F", "4g", 0.4266, 0.3241, 0.9211]], "relaxed_in": "r²SCAN", "starting_structure": "a guess, made by putting other elements into another crystal's structure, and relaxing or resizing it with learned potentials"}, "ground_state": {"method": "r²SCAN", "program": "our DFT code", "energy_above_hull_meV_per_atom": 0, "magnetic_order": "none"}, "run_times": {"this_property": ["Our DFT code, r²SCAN single point with density of states (30 atoms, 60 k-points, 440-point k-mesh for the density of states): 1.8 min on 16 vCPUs (Intel Xeon)."]}}